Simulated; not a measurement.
{"series": "Thermal ALD on PtSi(011) with SiH2Cl2", "what_changes": "the metal's precursor", "about": "These values are gathered from the members' own records, and the series may have further members that aren't given here. A pair of members is compared in the methods that have both. The methods disagree on it if two put it in opposite orders, each by more than any stated margin, and it's otherwise too close to tell if one is within that margin. Signs are counted likewise. A percentage is null where the mean size is within the margin. Agreement between methods doesn't show that they're right.", "quantities": [{"quantity": "the lowest temperature at which the film grows, limited or not, in K", "methods_and_checks": ["Our own mean-field simulations of thermal ALD on one face of the film, every 25 °C from 50 to 650 °C, with rate constants from plane-wave DFT: rev-vdW-DF2's structures and vibrations, and each functional's single points. Doses are 10 Pa of the precursor for 2 s and 100 Pa of each co-reactant for 10 s. optB88-vdW is close kin to rev-vdW-DF2, and RPBE has no dispersion, which can give a molecule a false barrier to landing. The model has only the film's own surface and buries free carbon only where a quantity says so, so it can miss the decomposition that ends a real window. It assumes that by-products never return, so that an uphill cycle can run, that a dose of Si or B limits itself, and that just one layer of a compound film can react in a cycle, and mixes freely. It also assumes that H and a co-reactant's own species don't crowd the precursor's, though in DFT's layers they do. Many windows rest on that, so a note gives rev-vdW-DF2's value with shared crowding where it differs. Each cycle has its own list of steps, whose choice can change a carbon-bearing precursor's growth hundreds of times, and decide whether there is any. A full layer can jam, since a step's products need their whole size in it, which can give a false lack of growth. Growth can be very sensitive to those sizes: making one residue 7% smaller cut one cycle's a hundredfold, and giving fragments that differ only in H their own sizes, in place of one, moved some onsets by over 200 K, in several functionals alike. Growth counts as the film's where it's near its composition, the precursor doesn't go on depositing with its residues, and no one foreign solid stays favoured, with over one atom a nm² of its foreign elements on the face, through all the doses (in unlimited growth, the precursor's) of the last cycle, or of most of the last ones where they swing. One usually is after some dose, so a real film may be impure. Growth doesn't count as self-limited where a longer dose of the precursor, or of a co-reactant with Al or Zn, was found to raise the deposit steeply, to several layers. All four functionals put every checked deposition from a halide, a carbonyl or RuO4 too far uphill, by about half of its enthalpy's mean size, so a lack of growth, or etching, may be false even where they agree. This model missed our pass mark against published processes (70% of each outcome right, and temperatures within 50 K, better than guessing their median and 75% in order). So did an earlier version, whose cases guided its changes. It ran at its own doses, on flat faces, and is fitted to no case, but wasn't built blind to any. Growth counted, self-limited or not, at any temperature that the paper tried, unless one foreign solid stayed favoured. The figures are rev-vdW-DF2's. Its new cases are too few for a pass. Of 6 processes that grew the metal, it grew it in 3, but all of those are just old cases with one more dose. In 6 that grew an oxide or a nitride, it grew no metal, but nothing else either. For 7 precursors, its temperatures of decomposition were a mean 219 K from the published ones (42% of the absolute temperature; +162 K with its sign), or 120 K (23%; +40 K) if their carbon can become graphite, against 85 K for guessing their median. Many of the published ones are only upper bounds, and one is disputed. On the old cases, which are no test of the changes, it grew the metal in 19 of the 24 that did (RPBE in 4, and rev-vdW-DF2 in 2 if every adsorbate crowds every other), and wrongly in 3 of the 11 that didn't. It was off by 78 K (16%; +58 K) in 18 lowest reported temperatures of growth, against 47 K for guessing, and by 267 K (50%; +255 K) in 8 of decomposition, or 126 K (24%; +37 K) with graphite, against 86 K. Temperatures outside 50 to 650 °C count as those ends, and without graphite 9 of the 15 precursors didn't decompose below 650 °C. Most of the processes that grew the metal burn the ligands of Ru, Rh or Ir, and none confirms the model's growth from a chloride, or of a silicide or an aluminide. The model also missed our pass mark on published processes for Co, Cu, Ni, Pt, W and four nitrides, with no silicide or aluminide among them. They were listed beforehand, but the model was then changed after runs on closely related cycles, and a few weren't calculated. In rev-vdW-DF2 it grew the metal in 13 of 15 that did (7 if every adsorbate crowds every other, and 4 in RPBE), though two of those were only a Cu precursor's own decomposition. The count stayed at 13 until more of nitrogen's steps were added, which made it 14, but that came after these results had been seen, so the gain is no test. It grew the metal in just 2 of 12 more that had been set aside as poorer tests. It grew a conducting nitride in 2 of 10 that did, and only from 450 °C. Of 28 that gave an oxide, another nitride or nothing, it wrongly grew the conductor in 11 (4 with that crowding), and nothing in 14. With O₂ or O₃ as the only co-reactant, all 12 processes of Co, Cu, Ni and W really gave oxides, but it gave the metal in 7. It was off by a mean 122 K (23% of the absolute temperature; +89 K with its sign) in 11 lowest reported temperatures of growth, most of all on the nitrides, against 79 K for guessing their median. In 11 temperatures of decomposition, many only bounds and none on Cu or Ni, it was off by 264 K (51%; +264 K), or 135 K (26%; +84 K) with graphite, against 66 K. Those figures count as 650 °C the 2 that didn't grow below that, and the 7 that didn't decompose (1 with graphite)."], "members": [{"member": "Pt(CH2CHCH2)2", "note": "None up to 923 K in rev-vdW-DF2, r²SCAN+rVV10, optB88-vdW and RPBE. With shared crowding, 848 K. Any metal from the precursor by itself grows at this compound face's rates, though it would soon cover the face, so such growth may be false. The precursor's carbon has no sink in the model's main runs, so any that stays shuts the face, and limits the growth by assumption. A lack of deposition by the precursor alone, or a window's upper end, is therefore no sign that it's stable. In the other limit, if its carbon can also become graphite with no barrier, which may be too easy, the precursor alone first goes on depositing at 450 °C in rev-vdW-DF2. Only bare C atoms and chains become graphite, so any other fragments can jam the face, and delay that by over 100 K. Near or below the simulated amounts of Pt*, DFT's layers rebuild the face or react, so their saturation is unsure, and a real face may go on reacting."}, {"member": "Pt(CH3)2(CO)2", "note": "None up to 923 K in rev-vdW-DF2, r²SCAN+rVV10, optB88-vdW and RPBE. Any metal from the precursor by itself grows at this compound face's rates, though it would soon cover the face, so such growth may be false. The precursor's carbon has no sink in the model's main runs, so any that stays shuts the face, and limits the growth by assumption. A lack of deposition by the precursor alone, or a window's upper end, is therefore no sign that it's stable. In the other limit, if its carbon can also become graphite with no barrier, which may be too easy, the precursor alone first goes on depositing at 275 °C in rev-vdW-DF2. Only bare C atoms and chains become graphite, so any other fragments can jam the face, and delay that by over 100 K. Near or below the simulated amounts of Pt*, DFT's layers rebuild the face or react, so their saturation is unsure, and a real face may go on reacting."}, {"member": "Pt(CH3)2(cod)", "note": "None up to 923 K in r²SCAN+rVV10 and RPBE. With shared crowding, 923 K. The cycles already deposit from 823 K in rev-vdW-DF2 (solid C), 898 K in r²SCAN+rVV10 (solid SiC), 823 K in optB88-vdW (solid C) and 848 K in RPBE (solid C), and only the favouring of that solid keeps this from counting. How much of it would form wasn't calculated. Any metal from the precursor by itself grows at this compound face's rates, though it would soon cover the face, so such growth may be false. The precursor's carbon has no sink in the model's main runs, so any that stays shuts the face, and limits the growth by assumption. A lack of deposition by the precursor alone, or a window's upper end, is therefore no sign that it's stable. In the other limit, if its carbon can also become graphite with no barrier, which may be too easy, the precursor alone first goes on depositing at 550 °C in rev-vdW-DF2. Only bare C atoms and chains become graphite, so any other fragments can jam the face, and delay that by over 100 K. Near or below the simulated amounts of Si*, DFT's layers rebuild the face or react, so their saturation is unsure, and a real face may go on reacting.", "rev-vdW-DF2": 873.0, "optB88-vdW": 898.0}, {"member": "Pt(CH3)3Cp", "note": "None up to 923 K in rev-vdW-DF2, r²SCAN+rVV10, optB88-vdW and RPBE. How much of it would form wasn't calculated. The precursor's carbon has no sink in the model's main runs, so any that stays shuts the face, and limits the growth by assumption. A lack of deposition by the precursor alone, or a window's upper end, is therefore no sign that it's stable. In the other limit, if its carbon can also become graphite with no barrier, which may be too easy, the precursor alone first goes on depositing at 650 °C in rev-vdW-DF2. Only bare C atoms and chains become graphite, so any other fragments can jam the face, and delay that by over 100 K. "}, {"member": "Pt(MeCp)(CH3)3", "note": "None up to 923 K in rev-vdW-DF2, r²SCAN+rVV10, optB88-vdW and RPBE. How much of it would form wasn't calculated. Any metal from the precursor by itself grows at this compound face's rates, though it would soon cover the face, so such growth may be false. The precursor's carbon has no sink in the model's main runs, so any that stays shuts the face, and limits the growth by assumption. A lack of deposition by the precursor alone, or a window's upper end, is therefore no sign that it's stable. In the other limit, if its carbon can also become graphite with no barrier, which may be too easy, the precursor alone still stops up to 650 °C in rev-vdW-DF2. Other residues, or fragments that don't reach bare C, can still shut the face, so that is no sign of stability either. Near or below the simulated amounts of Si*, DFT's layers rebuild the face or react, so their saturation is unsure, and a real face may go on reacting."}, {"member": "Pt(PF3)4", "note": "None up to 923 K in r²SCAN+rVV10, optB88-vdW and RPBE. With shared crowding, none. Any metal from the precursor by itself grows at this compound face's rates, though it would soon cover the face, so such growth may be false. Growth counts as self-limited at 550 to 650 °C in rev-vdW-DF2; 500 to 650 °C in r²SCAN+rVV10; 375 to 650 °C in optB88-vdW, though it's unlimited at a lower temperature. Only thresholds tell the two apart, so it may still rise in step with the dose. Near or below the simulated amounts of Pt*, DFT's layers rebuild the face or react, so their saturation is unsure, and a real face may go on reacting.", "rev-vdW-DF2": 823.0}, {"member": "Pt(acac)2", "note": "None up to 923 K in rev-vdW-DF2, r²SCAN+rVV10, optB88-vdW and RPBE. How much of it would form wasn't calculated. The precursor's carbon has no sink in the model's main runs, so any that stays shuts the face, and limits the growth by assumption. A lack of deposition by the precursor alone, or a window's upper end, is therefore no sign that it's stable. In the other limit, if its carbon can also become graphite with no barrier, which may be too easy, the precursor alone still stops up to 650 °C in rev-vdW-DF2. Other residues, or fragments that don't reach bare C, can still shut the face, so that is no sign of stability either. Near or below the simulated amounts of O*, DFT's layers rebuild the face or react, so their saturation is unsure, and a real face may go on reacting."}, {"member": "PtCl2(CO)2", "note": "None up to 923 K in RPBE. With shared crowding, none. At 325 °C in rev-vdW-DF2; 400 °C in r²SCAN+rVV10; 325 °C in optB88-vdW the deposit's ratio of Si to Pt is over an eighth off 1, so some or all of it is another silicide or the metal, though it counts as PtSi. Any metal from the precursor by itself grows at this compound face's rates, though it would soon cover the face, so such growth may be false. The precursor's carbon has no sink in the model's main runs, so any that stays shuts the face, and limits the growth by assumption. A lack of deposition by the precursor alone, or a window's upper end, is therefore no sign that it's stable. In the other limit, if its carbon can also become graphite with no barrier, which may be too easy, the precursor alone first goes on depositing at 450 °C in rev-vdW-DF2. Only bare C atoms and chains become graphite, so any other fragments can jam the face, and delay that by over 100 K. In rev-vdW-DF2 at 325 to 400 °C a dose converts or removes nearly all of the main solid in the one layer within reach, so with a deeper reach it might go on. Near or below the simulated amounts of Pt* and Si*, DFT's layers rebuild the face or react, so their saturation is unsure, and a real face may go on reacting.", "rev-vdW-DF2": 598.0, "r²SCAN+rVV10": 673.0, "optB88-vdW": 598.0}, {"member": "PtF6", "note": "None up to 923 K in rev-vdW-DF2, r²SCAN+rVV10, optB88-vdW and RPBE. PtF4 or PtF5 leaves as fast as its vapour pressure in the model allows at 50 to 75 °C in rev-vdW-DF2; 150 to 175 °C in r²SCAN+rVV10; 125 °C in optB88-vdW. That rate is an upper bound, and the pressure can be several powers of ten off, so any etching, onset or end of growth there is unsure. Near or below the simulated amounts of Pt* and F*, DFT's layers rebuild the face or react, so their saturation is unsure, and a real face may go on reacting."}], "agreement": {"margin": 25.0, "all methods": {"on_each_member's_sign": {"agree": 2, "disagree": 0}, "on_each_pair's_order": {"agree": 1, "disagree": 0}}, "optB88-vdW against rev-vdW-DF2": {"on_each_member's_sign": {"agree": 2, "disagree": 0}, "on_each_pair's_order": {"agree": 1, "disagree": 0}, "mean_difference": 12.5, "mean_absolute_difference_as_percent_of_the_mean_size": 1.7, "mean_absolute_difference_in_changes_between_members_as_percent_of_their_mean_size": 9.1}}}, {"quantity": "the lowest temperature at which the precursor by itself goes on depositing its metal, or a carbide, nitride, oxide or phosphide of it, in K", "methods_and_checks": ["Our own mean-field simulations of thermal ALD on one face of the film, every 25 °C from 50 to 650 °C, with rate constants from plane-wave DFT: rev-vdW-DF2's structures and vibrations, and each functional's single points. Doses are 10 Pa of the precursor for 2 s and 100 Pa of each co-reactant for 10 s. optB88-vdW is close kin to rev-vdW-DF2, and RPBE has no dispersion, which can give a molecule a false barrier to landing. The model has only the film's own surface and buries free carbon only where a quantity says so, so it can miss the decomposition that ends a real window. It assumes that by-products never return, so that an uphill cycle can run, that a dose of Si or B limits itself, and that just one layer of a compound film can react in a cycle, and mixes freely. It also assumes that H and a co-reactant's own species don't crowd the precursor's, though in DFT's layers they do. Many windows rest on that, so a note gives rev-vdW-DF2's value with shared crowding where it differs. Each cycle has its own list of steps, whose choice can change a carbon-bearing precursor's growth hundreds of times, and decide whether there is any. A full layer can jam, since a step's products need their whole size in it, which can give a false lack of growth. Growth can be very sensitive to those sizes: making one residue 7% smaller cut one cycle's a hundredfold, and giving fragments that differ only in H their own sizes, in place of one, moved some onsets by over 200 K, in several functionals alike. Growth counts as the film's where it's near its composition, the precursor doesn't go on depositing with its residues, and no one foreign solid stays favoured, with over one atom a nm² of its foreign elements on the face, through all the doses (in unlimited growth, the precursor's) of the last cycle, or of most of the last ones where they swing. One usually is after some dose, so a real film may be impure. Growth doesn't count as self-limited where a longer dose of the precursor, or of a co-reactant with Al or Zn, was found to raise the deposit steeply, to several layers. All four functionals put every checked deposition from a halide, a carbonyl or RuO4 too far uphill, by about half of its enthalpy's mean size, so a lack of growth, or etching, may be false even where they agree. This model missed our pass mark against published processes (70% of each outcome right, and temperatures within 50 K, better than guessing their median and 75% in order). So did an earlier version, whose cases guided its changes. It ran at its own doses, on flat faces, and is fitted to no case, but wasn't built blind to any. Growth counted, self-limited or not, at any temperature that the paper tried, unless one foreign solid stayed favoured. The figures are rev-vdW-DF2's. Its new cases are too few for a pass. Of 6 processes that grew the metal, it grew it in 3, but all of those are just old cases with one more dose. In 6 that grew an oxide or a nitride, it grew no metal, but nothing else either. For 7 precursors, its temperatures of decomposition were a mean 219 K from the published ones (42% of the absolute temperature; +162 K with its sign), or 120 K (23%; +40 K) if their carbon can become graphite, against 85 K for guessing their median. Many of the published ones are only upper bounds, and one is disputed. On the old cases, which are no test of the changes, it grew the metal in 19 of the 24 that did (RPBE in 4, and rev-vdW-DF2 in 2 if every adsorbate crowds every other), and wrongly in 3 of the 11 that didn't. It was off by 78 K (16%; +58 K) in 18 lowest reported temperatures of growth, against 47 K for guessing, and by 267 K (50%; +255 K) in 8 of decomposition, or 126 K (24%; +37 K) with graphite, against 86 K. Temperatures outside 50 to 650 °C count as those ends, and without graphite 9 of the 15 precursors didn't decompose below 650 °C. Most of the processes that grew the metal burn the ligands of Ru, Rh or Ir, and none confirms the model's growth from a chloride, or of a silicide or an aluminide. The model also missed our pass mark on published processes for Co, Cu, Ni, Pt, W and four nitrides, with no silicide or aluminide among them. They were listed beforehand, but the model was then changed after runs on closely related cycles, and a few weren't calculated. In rev-vdW-DF2 it grew the metal in 13 of 15 that did (7 if every adsorbate crowds every other, and 4 in RPBE), though two of those were only a Cu precursor's own decomposition. The count stayed at 13 until more of nitrogen's steps were added, which made it 14, but that came after these results had been seen, so the gain is no test. It grew the metal in just 2 of 12 more that had been set aside as poorer tests. It grew a conducting nitride in 2 of 10 that did, and only from 450 °C. Of 28 that gave an oxide, another nitride or nothing, it wrongly grew the conductor in 11 (4 with that crowding), and nothing in 14. With O₂ or O₃ as the only co-reactant, all 12 processes of Co, Cu, Ni and W really gave oxides, but it gave the metal in 7. It was off by a mean 122 K (23% of the absolute temperature; +89 K with its sign) in 11 lowest reported temperatures of growth, most of all on the nitrides, against 79 K for guessing their median. In 11 temperatures of decomposition, many only bounds and none on Cu or Ni, it was off by 264 K (51%; +264 K), or 135 K (26%; +84 K) with graphite, against 66 K. Those figures count as 650 °C the 2 that didn't grow below that, and the 7 that didn't decompose (1 with graphite)."], "members": [{"member": "Pt(CH2CHCH2)2", "note": "With shared crowding, 848 K. Any metal from the precursor by itself grows at this compound face's rates, though it would soon cover the face, so such growth may be false. The precursor's carbon has no sink in the model's main runs, so any that stays shuts the face, and limits the growth by assumption. A lack of deposition by the precursor alone, or a window's upper end, is therefore no sign that it's stable. In the other limit, if its carbon can also become graphite with no barrier, which may be too easy, the precursor alone first goes on depositing at 450 °C in rev-vdW-DF2. Only bare C atoms and chains become graphite, so any other fragments can jam the face, and delay that by over 100 K. Near or below the simulated amounts of Pt*, DFT's layers rebuild the face or react, so their saturation is unsure, and a real face may go on reacting.", "rev-vdW-DF2": 723.0, "RPBE": 773.0}, {"member": "Pt(CH3)2(CO)2", "note": "Any metal from the precursor by itself grows at this compound face's rates, though it would soon cover the face, so such growth may be false. The precursor's carbon has no sink in the model's main runs, so any that stays shuts the face, and limits the growth by assumption. A lack of deposition by the precursor alone, or a window's upper end, is therefore no sign that it's stable. In the other limit, if its carbon can also become graphite with no barrier, which may be too easy, the precursor alone first goes on depositing at 275 °C in rev-vdW-DF2. Only bare C atoms and chains become graphite, so any other fragments can jam the face, and delay that by over 100 K. Near or below the simulated amounts of Pt*, DFT's layers rebuild the face or react, so their saturation is unsure, and a real face may go on reacting.", "rev-vdW-DF2": 548.0, "r²SCAN+rVV10": 548.0, "optB88-vdW": 548.0, "RPBE": 623.0}, {"member": "Pt(CH3)2(cod)", "note": "No temperature can be given in rev-vdW-DF2 and r²SCAN+rVV10. Any metal from the precursor by itself grows at this compound face's rates, though it would soon cover the face, so such growth may be false. The precursor's carbon has no sink in the model's main runs, so any that stays shuts the face, and limits the growth by assumption. A lack of deposition by the precursor alone, or a window's upper end, is therefore no sign that it's stable. In the other limit, if its carbon can also become graphite with no barrier, which may be too easy, the precursor alone first goes on depositing at 550 °C in rev-vdW-DF2. Only bare C atoms and chains become graphite, so any other fragments can jam the face, and delay that by over 100 K.", "optB88-vdW": 923.0, "RPBE": 873.0}, {"member": "Pt(CH3)3Cp", "note": "No temperature can be given in rev-vdW-DF2, r²SCAN+rVV10, optB88-vdW and RPBE. The precursor's carbon has no sink in the model's main runs, so any that stays shuts the face, and limits the growth by assumption. A lack of deposition by the precursor alone, or a window's upper end, is therefore no sign that it's stable. In the other limit, if its carbon can also become graphite with no barrier, which may be too easy, the precursor alone first goes on depositing at 650 °C in rev-vdW-DF2. Only bare C atoms and chains become graphite, so any other fragments can jam the face, and delay that by over 100 K."}, {"member": "Pt(MeCp)(CH3)3", "note": "No temperature can be given in rev-vdW-DF2, r²SCAN+rVV10 and RPBE. Any metal from the precursor by itself grows at this compound face's rates, though it would soon cover the face, so such growth may be false. The precursor's carbon has no sink in the model's main runs, so any that stays shuts the face, and limits the growth by assumption. A lack of deposition by the precursor alone, or a window's upper end, is therefore no sign that it's stable. In the other limit, if its carbon can also become graphite with no barrier, which may be too easy, the precursor alone still stops up to 650 °C in rev-vdW-DF2. Other residues, or fragments that don't reach bare C, can still shut the face, so that is no sign of stability either."}, {"member": "Pt(PF3)4", "note": "None up to 923 K in RPBE. With shared crowding, none. Any metal from the precursor by itself grows at this compound face's rates, though it would soon cover the face, so such growth may be false. Near or below the simulated amounts of Pt*, DFT's layers rebuild the face or react, so their saturation is unsure, and a real face may go on reacting.", "rev-vdW-DF2": 523.0, "r²SCAN+rVV10": 598.0, "optB88-vdW": 498.0}, {"member": "Pt(acac)2", "note": "No temperature can be given in rev-vdW-DF2, r²SCAN+rVV10, optB88-vdW and RPBE. The precursor's carbon has no sink in the model's main runs, so any that stays shuts the face, and limits the growth by assumption. A lack of deposition by the precursor alone, or a window's upper end, is therefore no sign that it's stable. In the other limit, if its carbon can also become graphite with no barrier, which may be too easy, the precursor alone still stops up to 650 °C in rev-vdW-DF2. Other residues, or fragments that don't reach bare C, can still shut the face, so that is no sign of stability either. Near or below the simulated amounts of O*, DFT's layers rebuild the face or react, so their saturation is unsure, and a real face may go on reacting."}, {"member": "PtCl2(CO)2", "note": "Any metal from the precursor by itself grows at this compound face's rates, though it would soon cover the face, so such growth may be false. The precursor's carbon has no sink in the model's main runs, so any that stays shuts the face, and limits the growth by assumption. A lack of deposition by the precursor alone, or a window's upper end, is therefore no sign that it's stable. In the other limit, if its carbon can also become graphite with no barrier, which may be too easy, the precursor alone first goes on depositing at 450 °C in rev-vdW-DF2. Only bare C atoms and chains become graphite, so any other fragments can jam the face, and delay that by over 100 K. Near or below the simulated amounts of Pt*, DFT's layers rebuild the face or react, so their saturation is unsure, and a real face may go on reacting.", "rev-vdW-DF2": 723.0, "r²SCAN+rVV10": 798.0, "optB88-vdW": 723.0, "RPBE": 773.0}, {"member": "PtF6", "note": "None up to 923 K in rev-vdW-DF2, r²SCAN+rVV10, optB88-vdW and RPBE. PtF4 or PtF5 leaves as fast as its vapour pressure in the model allows at 50 to 75 °C in rev-vdW-DF2; 175 °C in r²SCAN+rVV10; 125 °C in optB88-vdW. That rate is an upper bound, and the pressure can be several powers of ten off, so any etching, onset or end of growth there is unsure. Near or below the simulated amounts of Pt* and F*, DFT's layers rebuild the face or react, so their saturation is unsure, and a real face may go on reacting."}]}, {"quantity": "the lowest temperature at which one dose of the precursor by itself leaves a C atom a nm² in broken ligands, in K", "methods_and_checks": ["Our own mean-field simulations of thermal ALD on one face of the film, every 25 °C from 50 to 650 °C, with rate constants from plane-wave DFT: rev-vdW-DF2's structures and vibrations, and each functional's single points. Doses are 10 Pa of the precursor for 2 s and 100 Pa of each co-reactant for 10 s. optB88-vdW is close kin to rev-vdW-DF2, and RPBE has no dispersion, which can give a molecule a false barrier to landing. The model has only the film's own surface and buries free carbon only where a quantity says so, so it can miss the decomposition that ends a real window. It assumes that by-products never return, so that an uphill cycle can run, that a dose of Si or B limits itself, and that just one layer of a compound film can react in a cycle, and mixes freely. It also assumes that H and a co-reactant's own species don't crowd the precursor's, though in DFT's layers they do. Many windows rest on that, so a note gives rev-vdW-DF2's value with shared crowding where it differs. Each cycle has its own list of steps, whose choice can change a carbon-bearing precursor's growth hundreds of times, and decide whether there is any. A full layer can jam, since a step's products need their whole size in it, which can give a false lack of growth. Growth can be very sensitive to those sizes: making one residue 7% smaller cut one cycle's a hundredfold, and giving fragments that differ only in H their own sizes, in place of one, moved some onsets by over 200 K, in several functionals alike. Growth counts as the film's where it's near its composition, the precursor doesn't go on depositing with its residues, and no one foreign solid stays favoured, with over one atom a nm² of its foreign elements on the face, through all the doses (in unlimited growth, the precursor's) of the last cycle, or of most of the last ones where they swing. One usually is after some dose, so a real film may be impure. Growth doesn't count as self-limited where a longer dose of the precursor, or of a co-reactant with Al or Zn, was found to raise the deposit steeply, to several layers. All four functionals put every checked deposition from a halide, a carbonyl or RuO4 too far uphill, by about half of its enthalpy's mean size, so a lack of growth, or etching, may be false even where they agree. This model missed our pass mark against published processes (70% of each outcome right, and temperatures within 50 K, better than guessing their median and 75% in order). So did an earlier version, whose cases guided its changes. It ran at its own doses, on flat faces, and is fitted to no case, but wasn't built blind to any. Growth counted, self-limited or not, at any temperature that the paper tried, unless one foreign solid stayed favoured. The figures are rev-vdW-DF2's. Its new cases are too few for a pass. Of 6 processes that grew the metal, it grew it in 3, but all of those are just old cases with one more dose. In 6 that grew an oxide or a nitride, it grew no metal, but nothing else either. For 7 precursors, its temperatures of decomposition were a mean 219 K from the published ones (42% of the absolute temperature; +162 K with its sign), or 120 K (23%; +40 K) if their carbon can become graphite, against 85 K for guessing their median. Many of the published ones are only upper bounds, and one is disputed. On the old cases, which are no test of the changes, it grew the metal in 19 of the 24 that did (RPBE in 4, and rev-vdW-DF2 in 2 if every adsorbate crowds every other), and wrongly in 3 of the 11 that didn't. It was off by 78 K (16%; +58 K) in 18 lowest reported temperatures of growth, against 47 K for guessing, and by 267 K (50%; +255 K) in 8 of decomposition, or 126 K (24%; +37 K) with graphite, against 86 K. Temperatures outside 50 to 650 °C count as those ends, and without graphite 9 of the 15 precursors didn't decompose below 650 °C. Most of the processes that grew the metal burn the ligands of Ru, Rh or Ir, and none confirms the model's growth from a chloride, or of a silicide or an aluminide. The model also missed our pass mark on published processes for Co, Cu, Ni, Pt, W and four nitrides, with no silicide or aluminide among them. They were listed beforehand, but the model was then changed after runs on closely related cycles, and a few weren't calculated. In rev-vdW-DF2 it grew the metal in 13 of 15 that did (7 if every adsorbate crowds every other, and 4 in RPBE), though two of those were only a Cu precursor's own decomposition. The count stayed at 13 until more of nitrogen's steps were added, which made it 14, but that came after these results had been seen, so the gain is no test. It grew the metal in just 2 of 12 more that had been set aside as poorer tests. It grew a conducting nitride in 2 of 10 that did, and only from 450 °C. Of 28 that gave an oxide, another nitride or nothing, it wrongly grew the conductor in 11 (4 with that crowding), and nothing in 14. With O₂ or O₃ as the only co-reactant, all 12 processes of Co, Cu, Ni and W really gave oxides, but it gave the metal in 7. It was off by a mean 122 K (23% of the absolute temperature; +89 K with its sign) in 11 lowest reported temperatures of growth, most of all on the nitrides, against 79 K for guessing their median. In 11 temperatures of decomposition, many only bounds and none on Cu or Ni, it was off by 264 K (51%; +264 K), or 135 K (26%; +84 K) with graphite, against 66 K. Those figures count as 650 °C the 2 that didn't grow below that, and the 7 that didn't decompose (1 with graphite)."], "members": [{"member": "Pt(CH2CHCH2)2", "note": "Perhaps lower in rev-vdW-DF2, r²SCAN+rVV10, optB88-vdW and RPBE. With shared crowding, 373 K. Any metal from the precursor by itself grows at this compound face's rates, though it would soon cover the face, so such growth may be false. The precursor's carbon has no sink in the model's main runs, so any that stays shuts the face, and limits the growth by assumption. A lack of deposition by the precursor alone, or a window's upper end, is therefore no sign that it's stable. In the other limit, if its carbon can also become graphite with no barrier, which may be too easy, the precursor alone first goes on depositing at 450 °C in rev-vdW-DF2. Only bare C atoms and chains become graphite, so any other fragments can jam the face, and delay that by over 100 K. Near or below the simulated amounts of Pt*, DFT's layers rebuild the face or react, so their saturation is unsure, and a real face may go on reacting.", "rev-vdW-DF2": 323.0, "r²SCAN+rVV10": 323.0, "optB88-vdW": 323.0, "RPBE": 323.0}, {"member": "Pt(CH3)2(CO)2", "note": "None up to 923 K in rev-vdW-DF2, r²SCAN+rVV10, optB88-vdW and RPBE. Any metal from the precursor by itself grows at this compound face's rates, though it would soon cover the face, so such growth may be false. The precursor's carbon has no sink in the model's main runs, so any that stays shuts the face, and limits the growth by assumption. A lack of deposition by the precursor alone, or a window's upper end, is therefore no sign that it's stable. In the other limit, if its carbon can also become graphite with no barrier, which may be too easy, the precursor alone first goes on depositing at 275 °C in rev-vdW-DF2. Only bare C atoms and chains become graphite, so any other fragments can jam the face, and delay that by over 100 K. Near or below the simulated amounts of Pt*, DFT's layers rebuild the face or react, so their saturation is unsure, and a real face may go on reacting."}, {"member": "Pt(CH3)2(cod)", "note": "Any metal from the precursor by itself grows at this compound face's rates, though it would soon cover the face, so such growth may be false. The precursor's carbon has no sink in the model's main runs, so any that stays shuts the face, and limits the growth by assumption. A lack of deposition by the precursor alone, or a window's upper end, is therefore no sign that it's stable. In the other limit, if its carbon can also become graphite with no barrier, which may be too easy, the precursor alone first goes on depositing at 550 °C in rev-vdW-DF2. Only bare C atoms and chains become graphite, so any other fragments can jam the face, and delay that by over 100 K.", "rev-vdW-DF2": 348.0, "r²SCAN+rVV10": 398.0, "optB88-vdW": 348.0, "RPBE": 548.0}, {"member": "Pt(CH3)3Cp", "note": "None up to 923 K in RPBE. Perhaps lower in optB88-vdW. With shared crowding, 448 K. The precursor's carbon has no sink in the model's main runs, so any that stays shuts the face, and limits the growth by assumption. A lack of deposition by the precursor alone, or a window's upper end, is therefore no sign that it's stable. In the other limit, if its carbon can also become graphite with no barrier, which may be too easy, the precursor alone first goes on depositing at 650 °C in rev-vdW-DF2. Only bare C atoms and chains become graphite, so any other fragments can jam the face, and delay that by over 100 K.", "rev-vdW-DF2": 398.0, "r²SCAN+rVV10": 348.0, "optB88-vdW": 323.0}, {"member": "Pt(MeCp)(CH3)3", "note": "None up to 923 K in RPBE. Perhaps lower in rev-vdW-DF2, r²SCAN+rVV10 and optB88-vdW. With shared crowding, 348 K. Any metal from the precursor by itself grows at this compound face's rates, though it would soon cover the face, so such growth may be false. The precursor's carbon has no sink in the model's main runs, so any that stays shuts the face, and limits the growth by assumption. A lack of deposition by the precursor alone, or a window's upper end, is therefore no sign that it's stable. In the other limit, if its carbon can also become graphite with no barrier, which may be too easy, the precursor alone still stops up to 650 °C in rev-vdW-DF2. Other residues, or fragments that don't reach bare C, can still shut the face, so that is no sign of stability either.", "rev-vdW-DF2": 323.0, "r²SCAN+rVV10": 323.0, "optB88-vdW": 323.0}, {"member": "Pt(acac)2", "note": "None up to 923 K in RPBE. Perhaps lower in rev-vdW-DF2, r²SCAN+rVV10 and optB88-vdW. The precursor's carbon has no sink in the model's main runs, so any that stays shuts the face, and limits the growth by assumption. A lack of deposition by the precursor alone, or a window's upper end, is therefore no sign that it's stable. In the other limit, if its carbon can also become graphite with no barrier, which may be too easy, the precursor alone still stops up to 650 °C in rev-vdW-DF2. Other residues, or fragments that don't reach bare C, can still shut the face, so that is no sign of stability either. Near or below the simulated amounts of O*, DFT's layers rebuild the face or react, so their saturation is unsure, and a real face may go on reacting.", "rev-vdW-DF2": 323.0, "r²SCAN+rVV10": 323.0, "optB88-vdW": 323.0}, {"member": "PtCl2(CO)2", "note": "None up to 923 K in rev-vdW-DF2, r²SCAN+rVV10, optB88-vdW and RPBE. Any metal from the precursor by itself grows at this compound face's rates, though it would soon cover the face, so such growth may be false. The precursor's carbon has no sink in the model's main runs, so any that stays shuts the face, and limits the growth by assumption. A lack of deposition by the precursor alone, or a window's upper end, is therefore no sign that it's stable. In the other limit, if its carbon can also become graphite with no barrier, which may be too easy, the precursor alone first goes on depositing at 450 °C in rev-vdW-DF2. Only bare C atoms and chains become graphite, so any other fragments can jam the face, and delay that by over 100 K. Near or below the simulated amounts of Pt*, DFT's layers rebuild the face or react, so their saturation is unsure, and a real face may go on reacting."}], "agreement": {"margin": 25.0, "all methods but RPBE": {"on_each_member's_sign": {"agree": 5, "disagree": 0}, "on_each_pair's_order": {"agree": 0, "disagree": 1, "too_close_to_tell": 9}}, "all methods": {"on_each_member's_sign": {"agree": 5, "disagree": 0}, "on_each_pair's_order": {"agree": 0, "disagree": 1, "too_close_to_tell": 9}}, "r²SCAN+rVV10 against rev-vdW-DF2": {"on_each_member's_sign": {"agree": 5, "disagree": 0}, "on_each_pair's_order": {"agree": 0, "disagree": 1, "too_close_to_tell": 9}, "mean_difference": 0.0, "mean_absolute_difference_as_percent_of_the_mean_size": 5.8, "mean_absolute_difference_in_changes_between_members_as_percent_of_their_mean_size": 114.3}, "optB88-vdW against rev-vdW-DF2": {"on_each_member's_sign": {"agree": 5, "disagree": 0}, "on_each_pair's_order": {"agree": 0, "disagree": 0, "too_close_to_tell": 10}, "mean_difference": -15.0, "mean_absolute_difference_as_percent_of_the_mean_size": 4.4, "mean_absolute_difference_in_changes_between_members_as_percent_of_their_mean_size": 85.7}, "RPBE against rev-vdW-DF2": {"on_each_member's_sign": {"agree": 2, "disagree": 0}, "on_each_pair's_order": {"agree": 0, "disagree": 0, "too_close_to_tell": 1}, "mean_difference": 100.0, "mean_absolute_difference_as_percent_of_the_mean_size": 29.8, "mean_absolute_difference_in_changes_between_members_as_percent_of_their_mean_size": null}}}, {"quantity": "the lowest temperature at which the precursor by itself goes on depositing if its carbon can also become graphite with no barrier, in K", "methods_and_checks": ["Our own mean-field simulations of thermal ALD on one face of the film, every 25 °C from 50 to 650 °C, with rate constants from plane-wave DFT: rev-vdW-DF2's structures and vibrations, and each functional's single points. Doses are 10 Pa of the precursor for 2 s and 100 Pa of each co-reactant for 10 s. optB88-vdW is close kin to rev-vdW-DF2, and RPBE has no dispersion, which can give a molecule a false barrier to landing. The model has only the film's own surface and buries free carbon only where a quantity says so, so it can miss the decomposition that ends a real window. It assumes that by-products never return, so that an uphill cycle can run, that a dose of Si or B limits itself, and that just one layer of a compound film can react in a cycle, and mixes freely. It also assumes that H and a co-reactant's own species don't crowd the precursor's, though in DFT's layers they do. Many windows rest on that, so a note gives rev-vdW-DF2's value with shared crowding where it differs. Each cycle has its own list of steps, whose choice can change a carbon-bearing precursor's growth hundreds of times, and decide whether there is any. A full layer can jam, since a step's products need their whole size in it, which can give a false lack of growth. Growth can be very sensitive to those sizes: making one residue 7% smaller cut one cycle's a hundredfold, and giving fragments that differ only in H their own sizes, in place of one, moved some onsets by over 200 K, in several functionals alike. Growth counts as the film's where it's near its composition, the precursor doesn't go on depositing with its residues, and no one foreign solid stays favoured, with over one atom a nm² of its foreign elements on the face, through all the doses (in unlimited growth, the precursor's) of the last cycle, or of most of the last ones where they swing. One usually is after some dose, so a real film may be impure. Growth doesn't count as self-limited where a longer dose of the precursor, or of a co-reactant with Al or Zn, was found to raise the deposit steeply, to several layers. All four functionals put every checked deposition from a halide, a carbonyl or RuO4 too far uphill, by about half of its enthalpy's mean size, so a lack of growth, or etching, may be false even where they agree. This model missed our pass mark against published processes (70% of each outcome right, and temperatures within 50 K, better than guessing their median and 75% in order). So did an earlier version, whose cases guided its changes. It ran at its own doses, on flat faces, and is fitted to no case, but wasn't built blind to any. Growth counted, self-limited or not, at any temperature that the paper tried, unless one foreign solid stayed favoured. The figures are rev-vdW-DF2's. Its new cases are too few for a pass. Of 6 processes that grew the metal, it grew it in 3, but all of those are just old cases with one more dose. In 6 that grew an oxide or a nitride, it grew no metal, but nothing else either. For 7 precursors, its temperatures of decomposition were a mean 219 K from the published ones (42% of the absolute temperature; +162 K with its sign), or 120 K (23%; +40 K) if their carbon can become graphite, against 85 K for guessing their median. Many of the published ones are only upper bounds, and one is disputed. On the old cases, which are no test of the changes, it grew the metal in 19 of the 24 that did (RPBE in 4, and rev-vdW-DF2 in 2 if every adsorbate crowds every other), and wrongly in 3 of the 11 that didn't. It was off by 78 K (16%; +58 K) in 18 lowest reported temperatures of growth, against 47 K for guessing, and by 267 K (50%; +255 K) in 8 of decomposition, or 126 K (24%; +37 K) with graphite, against 86 K. Temperatures outside 50 to 650 °C count as those ends, and without graphite 9 of the 15 precursors didn't decompose below 650 °C. Most of the processes that grew the metal burn the ligands of Ru, Rh or Ir, and none confirms the model's growth from a chloride, or of a silicide or an aluminide. The model also missed our pass mark on published processes for Co, Cu, Ni, Pt, W and four nitrides, with no silicide or aluminide among them. They were listed beforehand, but the model was then changed after runs on closely related cycles, and a few weren't calculated. In rev-vdW-DF2 it grew the metal in 13 of 15 that did (7 if every adsorbate crowds every other, and 4 in RPBE), though two of those were only a Cu precursor's own decomposition. The count stayed at 13 until more of nitrogen's steps were added, which made it 14, but that came after these results had been seen, so the gain is no test. It grew the metal in just 2 of 12 more that had been set aside as poorer tests. It grew a conducting nitride in 2 of 10 that did, and only from 450 °C. Of 28 that gave an oxide, another nitride or nothing, it wrongly grew the conductor in 11 (4 with that crowding), and nothing in 14. With O₂ or O₃ as the only co-reactant, all 12 processes of Co, Cu, Ni and W really gave oxides, but it gave the metal in 7. It was off by a mean 122 K (23% of the absolute temperature; +89 K with its sign) in 11 lowest reported temperatures of growth, most of all on the nitrides, against 79 K for guessing their median. In 11 temperatures of decomposition, many only bounds and none on Cu or Ni, it was off by 264 K (51%; +264 K), or 135 K (26%; +84 K) with graphite, against 66 K. Those figures count as 650 °C the 2 that didn't grow below that, and the 7 that didn't decompose (1 with graphite)."], "members": [{"member": "Pt(CH2CHCH2)2", "note": "With shared crowding, 823 K. Any metal from the precursor by itself grows at this compound face's rates, though it would soon cover the face, so such growth may be false. The precursor's carbon has no sink in the model's main runs, so any that stays shuts the face, and limits the growth by assumption. A lack of deposition by the precursor alone, or a window's upper end, is therefore no sign that it's stable. In the other limit, if its carbon can also become graphite with no barrier, which may be too easy, the precursor alone first goes on depositing at 450 °C in rev-vdW-DF2. Only bare C atoms and chains become graphite, so any other fragments can jam the face, and delay that by over 100 K. Near or below the simulated amounts of Pt*, DFT's layers rebuild the face or react, so their saturation is unsure, and a real face may go on reacting.", "rev-vdW-DF2": 723.0, "RPBE": 773.0}, {"member": "Pt(CH3)2(CO)2", "note": "Any metal from the precursor by itself grows at this compound face's rates, though it would soon cover the face, so such growth may be false. The precursor's carbon has no sink in the model's main runs, so any that stays shuts the face, and limits the growth by assumption. A lack of deposition by the precursor alone, or a window's upper end, is therefore no sign that it's stable. In the other limit, if its carbon can also become graphite with no barrier, which may be too easy, the precursor alone first goes on depositing at 275 °C in rev-vdW-DF2. Only bare C atoms and chains become graphite, so any other fragments can jam the face, and delay that by over 100 K. Near or below the simulated amounts of Pt*, DFT's layers rebuild the face or react, so their saturation is unsure, and a real face may go on reacting.", "rev-vdW-DF2": 548.0, "r²SCAN+rVV10": 548.0, "optB88-vdW": 548.0, "RPBE": 623.0}, {"member": "Pt(CH3)2(cod)", "note": "With shared crowding, 923 K. Any metal from the precursor by itself grows at this compound face's rates, though it would soon cover the face, so such growth may be false. The precursor's carbon has no sink in the model's main runs, so any that stays shuts the face, and limits the growth by assumption. A lack of deposition by the precursor alone, or a window's upper end, is therefore no sign that it's stable. In the other limit, if its carbon can also become graphite with no barrier, which may be too easy, the precursor alone first goes on depositing at 550 °C in rev-vdW-DF2. Only bare C atoms and chains become graphite, so any other fragments can jam the face, and delay that by over 100 K.", "rev-vdW-DF2": 823.0, "r²SCAN+rVV10": 848.0, "optB88-vdW": 823.0, "RPBE": 873.0}, {"member": "Pt(CH3)3Cp", "note": "No temperature can be given in r²SCAN+rVV10 and RPBE. With shared crowding, none. The precursor's carbon has no sink in the model's main runs, so any that stays shuts the face, and limits the growth by assumption. A lack of deposition by the precursor alone, or a window's upper end, is therefore no sign that it's stable. In the other limit, if its carbon can also become graphite with no barrier, which may be too easy, the precursor alone first goes on depositing at 650 °C in rev-vdW-DF2. Only bare C atoms and chains become graphite, so any other fragments can jam the face, and delay that by over 100 K.", "rev-vdW-DF2": 923.0, "optB88-vdW": 923.0}, {"member": "Pt(MeCp)(CH3)3", "note": "No temperature can be given in rev-vdW-DF2, r²SCAN+rVV10 and RPBE. Any metal from the precursor by itself grows at this compound face's rates, though it would soon cover the face, so such growth may be false. The precursor's carbon has no sink in the model's main runs, so any that stays shuts the face, and limits the growth by assumption. A lack of deposition by the precursor alone, or a window's upper end, is therefore no sign that it's stable. In the other limit, if its carbon can also become graphite with no barrier, which may be too easy, the precursor alone still stops up to 650 °C in rev-vdW-DF2. Other residues, or fragments that don't reach bare C, can still shut the face, so that is no sign of stability either."}, {"member": "Pt(acac)2", "note": "No temperature can be given in rev-vdW-DF2, r²SCAN+rVV10, optB88-vdW and RPBE. The precursor's carbon has no sink in the model's main runs, so any that stays shuts the face, and limits the growth by assumption. A lack of deposition by the precursor alone, or a window's upper end, is therefore no sign that it's stable. In the other limit, if its carbon can also become graphite with no barrier, which may be too easy, the precursor alone still stops up to 650 °C in rev-vdW-DF2. Other residues, or fragments that don't reach bare C, can still shut the face, so that is no sign of stability either. Near or below the simulated amounts of O*, DFT's layers rebuild the face or react, so their saturation is unsure, and a real face may go on reacting."}, {"member": "PtCl2(CO)2", "note": "Any metal from the precursor by itself grows at this compound face's rates, though it would soon cover the face, so such growth may be false. The precursor's carbon has no sink in the model's main runs, so any that stays shuts the face, and limits the growth by assumption. A lack of deposition by the precursor alone, or a window's upper end, is therefore no sign that it's stable. In the other limit, if its carbon can also become graphite with no barrier, which may be too easy, the precursor alone first goes on depositing at 450 °C in rev-vdW-DF2. Only bare C atoms and chains become graphite, so any other fragments can jam the face, and delay that by over 100 K. Near or below the simulated amounts of Pt*, DFT's layers rebuild the face or react, so their saturation is unsure, and a real face may go on reacting.", "rev-vdW-DF2": 723.0, "r²SCAN+rVV10": 798.0, "optB88-vdW": 723.0, "RPBE": 773.0}]}, {"quantity": "the width of the film's window of self-limited growth up to 400 °C, in K (25 for each temperature in it)", "methods_and_checks": ["Our own mean-field simulations of thermal ALD on one face of the film, every 25 °C from 50 to 650 °C, with rate constants from plane-wave DFT: rev-vdW-DF2's structures and vibrations, and each functional's single points. Doses are 10 Pa of the precursor for 2 s and 100 Pa of each co-reactant for 10 s. optB88-vdW is close kin to rev-vdW-DF2, and RPBE has no dispersion, which can give a molecule a false barrier to landing. The model has only the film's own surface and buries free carbon only where a quantity says so, so it can miss the decomposition that ends a real window. It assumes that by-products never return, so that an uphill cycle can run, that a dose of Si or B limits itself, and that just one layer of a compound film can react in a cycle, and mixes freely. It also assumes that H and a co-reactant's own species don't crowd the precursor's, though in DFT's layers they do. Many windows rest on that, so a note gives rev-vdW-DF2's value with shared crowding where it differs. Each cycle has its own list of steps, whose choice can change a carbon-bearing precursor's growth hundreds of times, and decide whether there is any. A full layer can jam, since a step's products need their whole size in it, which can give a false lack of growth. Growth can be very sensitive to those sizes: making one residue 7% smaller cut one cycle's a hundredfold, and giving fragments that differ only in H their own sizes, in place of one, moved some onsets by over 200 K, in several functionals alike. Growth counts as the film's where it's near its composition, the precursor doesn't go on depositing with its residues, and no one foreign solid stays favoured, with over one atom a nm² of its foreign elements on the face, through all the doses (in unlimited growth, the precursor's) of the last cycle, or of most of the last ones where they swing. One usually is after some dose, so a real film may be impure. Growth doesn't count as self-limited where a longer dose of the precursor, or of a co-reactant with Al or Zn, was found to raise the deposit steeply, to several layers. All four functionals put every checked deposition from a halide, a carbonyl or RuO4 too far uphill, by about half of its enthalpy's mean size, so a lack of growth, or etching, may be false even where they agree. This model missed our pass mark against published processes (70% of each outcome right, and temperatures within 50 K, better than guessing their median and 75% in order). So did an earlier version, whose cases guided its changes. It ran at its own doses, on flat faces, and is fitted to no case, but wasn't built blind to any. Growth counted, self-limited or not, at any temperature that the paper tried, unless one foreign solid stayed favoured. The figures are rev-vdW-DF2's. Its new cases are too few for a pass. Of 6 processes that grew the metal, it grew it in 3, but all of those are just old cases with one more dose. In 6 that grew an oxide or a nitride, it grew no metal, but nothing else either. For 7 precursors, its temperatures of decomposition were a mean 219 K from the published ones (42% of the absolute temperature; +162 K with its sign), or 120 K (23%; +40 K) if their carbon can become graphite, against 85 K for guessing their median. Many of the published ones are only upper bounds, and one is disputed. On the old cases, which are no test of the changes, it grew the metal in 19 of the 24 that did (RPBE in 4, and rev-vdW-DF2 in 2 if every adsorbate crowds every other), and wrongly in 3 of the 11 that didn't. It was off by 78 K (16%; +58 K) in 18 lowest reported temperatures of growth, against 47 K for guessing, and by 267 K (50%; +255 K) in 8 of decomposition, or 126 K (24%; +37 K) with graphite, against 86 K. Temperatures outside 50 to 650 °C count as those ends, and without graphite 9 of the 15 precursors didn't decompose below 650 °C. Most of the processes that grew the metal burn the ligands of Ru, Rh or Ir, and none confirms the model's growth from a chloride, or of a silicide or an aluminide. The model also missed our pass mark on published processes for Co, Cu, Ni, Pt, W and four nitrides, with no silicide or aluminide among them. They were listed beforehand, but the model was then changed after runs on closely related cycles, and a few weren't calculated. In rev-vdW-DF2 it grew the metal in 13 of 15 that did (7 if every adsorbate crowds every other, and 4 in RPBE), though two of those were only a Cu precursor's own decomposition. The count stayed at 13 until more of nitrogen's steps were added, which made it 14, but that came after these results had been seen, so the gain is no test. It grew the metal in just 2 of 12 more that had been set aside as poorer tests. It grew a conducting nitride in 2 of 10 that did, and only from 450 °C. Of 28 that gave an oxide, another nitride or nothing, it wrongly grew the conductor in 11 (4 with that crowding), and nothing in 14. With O₂ or O₃ as the only co-reactant, all 12 processes of Co, Cu, Ni and W really gave oxides, but it gave the metal in 7. It was off by a mean 122 K (23% of the absolute temperature; +89 K with its sign) in 11 lowest reported temperatures of growth, most of all on the nitrides, against 79 K for guessing their median. In 11 temperatures of decomposition, many only bounds and none on Cu or Ni, it was off by 264 K (51%; +264 K), or 135 K (26%; +84 K) with graphite, against 66 K. Those figures count as 650 °C the 2 that didn't grow below that, and the 7 that didn't decompose (1 with graphite)."], "members": [{"member": "Pt(CH2CHCH2)2", "note": "Any metal from the precursor by itself grows at this compound face's rates, though it would soon cover the face, so such growth may be false. The precursor's carbon has no sink in the model's main runs, so any that stays shuts the face, and limits the growth by assumption. A lack of deposition by the precursor alone, or a window's upper end, is therefore no sign that it's stable. In the other limit, if its carbon can also become graphite with no barrier, which may be too easy, the precursor alone first goes on depositing at 450 °C in rev-vdW-DF2. Only bare C atoms and chains become graphite, so any other fragments can jam the face, and delay that by over 100 K. Near or below the simulated amounts of Pt*, DFT's layers rebuild the face or react, so their saturation is unsure, and a real face may go on reacting.", "rev-vdW-DF2": 0.0, "r²SCAN+rVV10": 0.0, "optB88-vdW": 0.0, "RPBE": 0.0}, {"member": "Pt(CH3)2(CO)2", "note": "Any metal from the precursor by itself grows at this compound face's rates, though it would soon cover the face, so such growth may be false. The precursor's carbon has no sink in the model's main runs, so any that stays shuts the face, and limits the growth by assumption. A lack of deposition by the precursor alone, or a window's upper end, is therefore no sign that it's stable. In the other limit, if its carbon can also become graphite with no barrier, which may be too easy, the precursor alone first goes on depositing at 275 °C in rev-vdW-DF2. Only bare C atoms and chains become graphite, so any other fragments can jam the face, and delay that by over 100 K. Near or below the simulated amounts of Pt*, DFT's layers rebuild the face or react, so their saturation is unsure, and a real face may go on reacting.", "rev-vdW-DF2": 0.0, "r²SCAN+rVV10": 0.0, "optB88-vdW": 0.0, "RPBE": 0.0}, {"member": "Pt(CH3)2(cod)", "note": "Any metal from the precursor by itself grows at this compound face's rates, though it would soon cover the face, so such growth may be false. The precursor's carbon has no sink in the model's main runs, so any that stays shuts the face, and limits the growth by assumption. A lack of deposition by the precursor alone, or a window's upper end, is therefore no sign that it's stable. In the other limit, if its carbon can also become graphite with no barrier, which may be too easy, the precursor alone first goes on depositing at 550 °C in rev-vdW-DF2. Only bare C atoms and chains become graphite, so any other fragments can jam the face, and delay that by over 100 K. Near or below the simulated amounts of Si*, DFT's layers rebuild the face or react, so their saturation is unsure, and a real face may go on reacting.", "rev-vdW-DF2": 0.0, "r²SCAN+rVV10": 0.0, "optB88-vdW": 0.0, "RPBE": 0.0}, {"member": "Pt(CH3)3Cp", "note": "The precursor's carbon has no sink in the model's main runs, so any that stays shuts the face, and limits the growth by assumption. A lack of deposition by the precursor alone, or a window's upper end, is therefore no sign that it's stable. In the other limit, if its carbon can also become graphite with no barrier, which may be too easy, the precursor alone first goes on depositing at 650 °C in rev-vdW-DF2. Only bare C atoms and chains become graphite, so any other fragments can jam the face, and delay that by over 100 K. ", "rev-vdW-DF2": 0.0, "r²SCAN+rVV10": 0.0, "optB88-vdW": 0.0, "RPBE": 0.0}, {"member": "Pt(MeCp)(CH3)3", "note": "Any metal from the precursor by itself grows at this compound face's rates, though it would soon cover the face, so such growth may be false. The precursor's carbon has no sink in the model's main runs, so any that stays shuts the face, and limits the growth by assumption. A lack of deposition by the precursor alone, or a window's upper end, is therefore no sign that it's stable. In the other limit, if its carbon can also become graphite with no barrier, which may be too easy, the precursor alone still stops up to 650 °C in rev-vdW-DF2. Other residues, or fragments that don't reach bare C, can still shut the face, so that is no sign of stability either. Near or below the simulated amounts of Si*, DFT's layers rebuild the face or react, so their saturation is unsure, and a real face may go on reacting.", "rev-vdW-DF2": 0.0, "r²SCAN+rVV10": 0.0, "optB88-vdW": 0.0, "RPBE": 0.0}, {"member": "Pt(PF3)4", "note": "Any metal from the precursor by itself grows at this compound face's rates, though it would soon cover the face, so such growth may be false. Growth counts as self-limited at 550 to 650 °C in rev-vdW-DF2; 500 to 650 °C in r²SCAN+rVV10; 375 to 650 °C in optB88-vdW, though it's unlimited at a lower temperature. Only thresholds tell the two apart, so it may still rise in step with the dose. Near or below the simulated amounts of Pt*, DFT's layers rebuild the face or react, so their saturation is unsure, and a real face may go on reacting.", "rev-vdW-DF2": 0.0, "r²SCAN+rVV10": 0.0, "optB88-vdW": 0.0, "RPBE": 0.0}, {"member": "Pt(acac)2", "note": "The precursor's carbon has no sink in the model's main runs, so any that stays shuts the face, and limits the growth by assumption. A lack of deposition by the precursor alone, or a window's upper end, is therefore no sign that it's stable. In the other limit, if its carbon can also become graphite with no barrier, which may be too easy, the precursor alone still stops up to 650 °C in rev-vdW-DF2. Other residues, or fragments that don't reach bare C, can still shut the face, so that is no sign of stability either. Near or below the simulated amounts of O*, DFT's layers rebuild the face or react, so their saturation is unsure, and a real face may go on reacting.", "rev-vdW-DF2": 0.0, "r²SCAN+rVV10": 0.0, "optB88-vdW": 0.0, "RPBE": 0.0}, {"member": "PtCl2(CO)2", "note": "With shared crowding, 0 K. At 325 °C in rev-vdW-DF2; 400 °C in r²SCAN+rVV10; 325 °C in optB88-vdW the deposit's ratio of Si to Pt is over an eighth off 1, so some or all of it is another silicide or the metal, though it counts as PtSi. Any metal from the precursor by itself grows at this compound face's rates, though it would soon cover the face, so such growth may be false. The precursor's carbon has no sink in the model's main runs, so any that stays shuts the face, and limits the growth by assumption. A lack of deposition by the precursor alone, or a window's upper end, is therefore no sign that it's stable. In the other limit, if its carbon can also become graphite with no barrier, which may be too easy, the precursor alone first goes on depositing at 450 °C in rev-vdW-DF2. Only bare C atoms and chains become graphite, so any other fragments can jam the face, and delay that by over 100 K. In rev-vdW-DF2 at 325 to 400 °C a dose converts or removes nearly all of the main solid in the one layer within reach, so with a deeper reach it might go on. Near or below the simulated amounts of Pt* and Si*, DFT's layers rebuild the face or react, so their saturation is unsure, and a real face may go on reacting.", "rev-vdW-DF2": 100.0, "r²SCAN+rVV10": 25.0, "optB88-vdW": 100.0, "RPBE": 0.0}, {"member": "PtF6", "note": "PtF4 or PtF5 leaves as fast as its vapour pressure in the model allows at 50 to 75 °C in rev-vdW-DF2; 150 to 175 °C in r²SCAN+rVV10; 125 °C in optB88-vdW. That rate is an upper bound, and the pressure can be several powers of ten off, so any etching, onset or end of growth there is unsure. Near or below the simulated amounts of Pt* and F*, DFT's layers rebuild the face or react, so their saturation is unsure, and a real face may go on reacting.", "rev-vdW-DF2": 0.0, "r²SCAN+rVV10": 0.0, "optB88-vdW": 0.0, "RPBE": 0.0}], "agreement": {"margin": 25.0, "all methods but RPBE": {"on_each_member's_sign": {"agree": 0, "disagree": 0, "too_close_to_tell": 9}, "on_each_pair's_order": {"agree": 0, "disagree": 0, "too_close_to_tell": 36}}, "all methods": {"on_each_member's_sign": {"agree": 0, "disagree": 0, "too_close_to_tell": 9}, "on_each_pair's_order": {"agree": 0, "disagree": 0, "too_close_to_tell": 36}}, "r²SCAN+rVV10 against rev-vdW-DF2": {"on_each_member's_sign": {"agree": 0, "disagree": 0, "too_close_to_tell": 9}, "on_each_pair's_order": {"agree": 0, "disagree": 0, "too_close_to_tell": 36}, "mean_difference": -8.33, "mean_absolute_difference_as_percent_of_the_mean_size": null, "mean_absolute_difference_in_changes_between_members_as_percent_of_their_mean_size": null}, "optB88-vdW against rev-vdW-DF2": {"on_each_member's_sign": {"agree": 1, "disagree": 0, "too_close_to_tell": 8}, "on_each_pair's_order": {"agree": 8, "disagree": 0, "too_close_to_tell": 28}, "mean_difference": 0.0, "mean_absolute_difference_as_percent_of_the_mean_size": null, "mean_absolute_difference_in_changes_between_members_as_percent_of_their_mean_size": null}, "RPBE against rev-vdW-DF2": {"on_each_member's_sign": {"agree": 0, "disagree": 0, "too_close_to_tell": 9}, "on_each_pair's_order": {"agree": 0, "disagree": 0, "too_close_to_tell": 36}, "mean_difference": -11.1, "mean_absolute_difference_as_percent_of_the_mean_size": null, "mean_absolute_difference_in_changes_between_members_as_percent_of_their_mean_size": null}}}]}